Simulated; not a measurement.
{"material": "P6₃/mmc Ti₂AlC(0001) on I-42d ZnSnP₂(110)", "family": "metals on semiconductors and insulators", "design": {"substrate": "ZnSnP2", "film": "Ti2AlC", "fit": 1}, "method": "One abrupt interface between two stoichiometric slabs in vacuum, at 0 K, with the film strained to the substrate. Indices are on the axes of each space group's standard setting. Each crystal was relaxed beforehand in r²SCAN+rVV10 in VASP. The learned potential PET-MAD ranked its faces and endings, and with D3 chose the arrangement, and but for magnetic metals and some other magnets set the film's thinning and inner displacements and each slab's far face, which DFT holds as they are. r²SCAN+rVV10 in our DFT code (PAW, 480 eV, dipole correction) relaxed up to 6 Å on each side of the interface, and the same atoms of each slab alone, for up to three pairs of endings. The values are those of the pair with the highest work of separation less the cost of its two cuts, which is the potential's less what the bare slabs gain in DFT. Band edges are those of the unstrained bulk crystals in HSE06, plus any spin–orbit shift from r²SCAN in VASP, lined up by the atoms' potentials in each slab's middle, and followed to the interface along any field there.", "check_against_measurements": {"summary": "The barriers were compared with published measurements on 249 pairs, whatever face was measured and with a pair's two barriers related by its measured gap, and were 0.45 eV off for electrons and 0.53 for holes (root mean square), with the largest misses on wide gaps. Their differences between two substrates under one metal beat predicting none, though for electrons only narrowly without the gaps of over 5 eV, but those between two metals on one substrate didn't: they were 0.44 eV off against 0.38, though 70% of those measured at 0.2 eV or more had the right sign. The works were compared with those of 62 pairs, mostly from liquid drops on ceramics or glass and then raised by 28% (the median by which the solid metals' calculated surface energies exceed their liquids' measured surface tensions), and were 0.76 J/m² too high on average, most of all on nitrides, SiC and diamond, and their differences were worse than predicting none (1.04 against 0.54 J/m²). The dipole is unchecked. Where two metals' barriers were calculated to differ by 0.65 eV or more, the measured difference was typically a third of that, so a ranking of metals is the calculation's, and may not hold in real contacts. The 25 electron barriers that were calculated at 0.6 eV or less, with 1.5 eV or more for holes, were 0.5 eV too low on average. About a fifth of the library was added after this comparison: most of its magnets, ordered alloys and semimetals, every crystal of over 24 atoms, and those with Pr, Nd or a noble gas. Eleven electron barriers with those metals, seven of them Cr's, were then 0.77 eV off, or 0.43 without Cr on BN, which was 2.2 eV too low. Three more were stopped unfinished.", "properties": {"electron barrier": {"bar": "missed, with an error in a change of substrate of 0.63 eV, against a bar of 0.40 and 1.31 for predicting no change", "least_change_taken_as_resolved": "0.65 eV"}, "hole barrier": {"bar": "missed, with an error in a change of substrate of 0.80 eV, against a bar of 0.40 and 1.71 for predicting no change", "least_change_taken_as_resolved": "0.8 eV"}}, "failed": {"a barrier's change between two metals on one substrate": "an error of 0.44 eV, against a bar of 0.40 and 0.38 for predicting no change", "work of separation": "an error in a change of 1.04 J/m², against a bar of 0.45 and 0.54 for predicting no change"}}, "known_limit": "Against measurements of liquid metals on crystals with a gap, this method's works of separation did worse than predicting no change. They are those of ideal, clean faces, and can be many times the measured ones, above all on diamond, SiC and nitrides. Our DFT code often warns that a k-mesh, which is shifted off Γ, lacks the crystal's symmetry. For 107 bulk crystals with that warning, the HSE06 gaps were within 0.1 eV of VASP's. Its effect on the slabs is untested.", "warnings": ["Nothing tests how far the two crystals would react in time, or whether this interface could be grown. Other faces, endings or oxygen contents can give very different values."], "caution": "Some of these results are doubtful; see the notes after them.", "substrate": {"formula": "ZnSnP2", "space_group": "I-42d", "lattice_lengths_A": [5.631, 5.631, 11.285], "face": "(110)", "cells_in_the_ending": 1, "outer_planes_before_relaxing": "ZnSnP₂, ZnSnP₂ at 2.1 Å", "on_the_relaxed_bare_face": "each element's outermost atom lies at a depth of 0.0 Å for P, 0.6 Å for Sn and 0.7 Å for Zn", "hse06_gap_eV": 1.72, "r2scan_rvv10_gap_without_spin_orbit_coupling_eV": 1.29, "spin_orbit_coupling_included": true, "bare_ionisation_energy_eV": 5.61, "bare_electron_affinity_eV": 3.9}, "film": {"formula": "Ti2AlC", "space_group": "P6_3/mmc", "lattice_lengths_A": [3.052, 3.052, 13.682], "face": "(0001)", "cells_in_the_ending": 1, "outer_planes_before_relaxing": "Ti, C at 1.1 Å, Ti at 2.3 Å", "on_the_relaxed_bare_face": "each element's outermost atom lies at a depth of 0.0 Å for Ti, 1.1 Å for C and 4.5 Å for Al", "note": "The lattice lengths are the unstrained crystal's, and the bare levels the strained film's.", "bare_work_function_eV": 4.81}, "fit": "11 cells of Ti₂AlC(0001) on 2 of ZnSnP₂(110), with [5-4-10] along [1-10], in 89.9 Å² and 184 atoms; the film is strained by +4.0% and −2.6% in the plane and −0.2% along its normal", "values": {"electron_barrier_eV": 0.72, "hole_barrier_eV": 1.0, "work_of_separation_J_per_m2": 3.35, "shortest_distance_across_A": 2.46, "interface_dipole_eV": 0.19}, "standard_errors": {}, "definitions": {"electron_barrier_eV": "The substrate's conduction edge less the Fermi level.", "hole_barrier_eV": "The Fermi level less the substrate's valence edge.", "work_of_separation_J_per_m2": "The energy to part the interface into two relaxed slabs, with the film still strained.", "shortest_distance_across_A": "The shortest distance between an atom of the substrate and one of the film.", "interface_dipole_eV": "How far joining raises the film's levels against the substrate's, from where a common vacuum level puts them."}, "search": ["the learned potential PET-MAD, with D3's dispersion, relaxed 64 placings of 2 pairs of endings, and has a work of separation of 3.44 J/m² for this one", "ZnSnP₂ ends, before relaxing and in one cell of its face, in ZnSnP₂, ZnSnP₂ at 2.1 Å", "Ti₂AlC ends, before relaxing and in one cell of its face, in Ti, C at 1.1 Å, Ti at 2.3 Å"], "other_endings": [], "bonding": "shortest distance across 2.46 Å (Ti–P, the film's atom first); contacts within 1.17 times their covalent radii and 0.7 Å of both atoms' shortest: Ti–P 13.4 per nm² at 2.46–2.77 Å, Ti–Zn 5.6 per nm² at 2.53–2.91 Å, Ti–Sn 6.7 per nm² at 2.73–3.14 Å", "structure": {"cell_A": [[4.591, 6.506, 0.0], [-9.221, 6.506, 0.0], [0.0, 0.0, 50.4]], "symbols": "P Zn Sn P P Zn Sn P P Zn Sn P P Zn Sn P P Zn Sn P P Zn Sn P P Zn Sn P P Zn Sn P P Zn Sn P P Zn Sn P P Zn Sn P P Zn Sn P P Zn Sn P P Zn Sn P P Zn Sn P P Zn Sn P P Zn Sn P P Zn Sn P P Zn Sn P P Zn Sn P P Zn Sn P P Zn Sn P P Zn Sn P P Zn Sn P Al Ti C Ti Al Ti C Ti Al Ti C Ti Al Ti C Ti Al Ti C Ti Al Ti C Ti Al Ti C Ti Al Ti C Ti Al Ti C Ti Al Ti C Ti Al Ti C Ti Al Ti C Ti Al Ti C Ti Al Ti C Ti Al Ti C Ti Al Ti C Ti Al Ti C Ti Al Ti C Ti Al Ti C Ti Al Ti C Ti Al Ti C Ti Al Ti C Ti", "substrate_atoms": 96, "positions_from_the_learned_potential_A": [[-3.33, 7.29, 7.46], [-0.83, 3.08, 8.05], [-5.51, 6.22, 8.02], [1.23, 3.89, 7.39], [-4.7, 10.49, 9.55], [2.24, 3.29, 9.49], [-9.19, 6.5, 9.61], [-6.86, 7.43, 9.72], [1.2, 4.12, 11.51], [-5.76, 6.5, 11.63], [-1.16, 3.24, 11.62], [-3.5, 7.24, 11.7], [-6.97, 7.25, 13.52], [0.0, 0.0, 13.6], [2.3, 3.25, 13.6], [-4.57, 10.64, 13.69], [-3.42, 7.39, 15.51], [-1.16, 3.25, 15.6], [-5.77, 6.51, 15.6], [1.09, 4.0, 15.68], [-4.68, 10.5, 17.5], [2.3, 3.25, 17.59], [0.0, 0.0, 17.59], [-6.87, 7.39, 17.67], [1.19, 4.14, 19.49], [-5.77, 6.51, 19.58], [-1.16, 3.25, 19.58], [-3.52, 7.25, 19.66], [-6.97, 7.25, 21.48], [0.0, 0.0, 21.57], [2.3, 3.25, 21.57], [-4.57, 10.64, 21.65], [-3.42, 7.39, 23.47], [-1.16, 3.25, 23.56], [-5.77, 6.51, 23.56], [1.09, 4.0, 23.65], [-4.7, 10.56, 25.44], [-6.88, 9.69, 25.46], [0.04, 0.07, 25.52], [-6.8, 7.35, 25.68], [1.19, 4.09, 27.27], [-5.81, 6.45, 27.68], [-1.2, 3.37, 27.63], [-3.56, 7.28, 27.59], [-7.02, 7.0, 29.71], [4.41, 6.54, 29.53], [1.87, 3.25, 29.47], [-4.36, 10.31, 29.83], [-1.02, 0.79, 7.46], [-3.14, 9.59, 8.05], [1.4, 6.22, 8.02], [-1.08, 10.4, 7.39], [-2.38, 3.98, 9.55], [-0.07, 9.8, 9.49], [-2.28, 6.5, 9.61], [0.04, 7.43, 9.72], [-5.71, 4.12, 11.51], [1.15, 6.5, 11.63], [-3.48, 9.75, 11.62], [3.4, 7.24, 11.7], [-0.06, 7.25, 13.52], [-2.31, 6.51, 13.6], [-4.61, 3.25, 13.6], [-2.26, 4.14, 13.69], [-1.1, 0.88, 15.51], [-3.47, 9.76, 15.6], [1.14, 6.51, 15.6], [-1.22, 10.5, 15.68], [-2.36, 4.0, 17.5], [-4.61, 3.25, 17.59], [-2.31, 6.51, 17.59], [0.04, 7.39, 17.67], [-5.71, 4.14, 19.49], [1.14, 6.51, 19.58], [-3.47, 9.76, 19.58], [3.39, 7.25, 19.66], [-0.06, 7.25, 21.48], [-2.31, 6.51, 21.57], [-4.61, 3.25, 21.57], [-2.26, 4.14, 21.65], [-1.1, 0.88, 23.47], [-3.47, 9.76, 23.56], [1.14, 6.51, 23.56], [-1.22, 10.5, 23.65], [-2.4, 3.99, 25.49], [-0.04, 9.73, 25.52], [-2.33, 6.5, 25.54], [0.03, 7.36, 25.69], [-5.74, 4.08, 27.43], [1.21, 6.43, 27.54], [-3.54, 9.78, 27.5], [3.41, 7.3, 27.57], [1.13, 6.8, 29.89], [-2.26, 7.13, 29.5], [-0.46, 9.37, 29.5], [-1.64, 4.69, 29.82], [-1.98, 7.63, 43.01], [-0.18, 7.8, 40.78], [-1.31, 9.18, 39.62], [-2.0, 7.6, 38.48], [-0.2, 7.78, 36.23], [-2.01, 7.59, 33.99], [-1.31, 9.18, 32.89], [-0.21, 7.8, 31.71], [-1.55, 4.67, 43.01], [0.24, 4.85, 40.78], [-0.88, 6.22, 39.62], [-1.58, 4.64, 38.48], [0.22, 4.82, 36.23], [-1.56, 4.6, 33.97], [-0.88, 6.2, 32.83], [0.24, 4.86, 31.58], [-4.06, 2.9, 43.01], [-2.27, 3.07, 40.78], [-3.39, 4.45, 39.62], [0.51, 9.37, 38.48], [-2.29, 3.05, 36.23], [0.51, 9.35, 34.01], [-3.38, 4.41, 32.86], [-2.32, 3.08, 31.64], [1.38, 3.49, 43.01], [-6.05, 10.17, 40.78], [2.05, 5.04, 39.62], [1.36, 3.46, 38.48], [-6.07, 10.15, 36.23], [1.34, 3.46, 33.95], [2.05, 5.05, 32.83], [-5.98, 10.22, 31.77], [-1.13, 1.71, 43.01], [0.67, 1.89, 40.78], [-0.46, 3.26, 39.62], [-1.15, 1.68, 38.48], [0.64, 1.87, 36.23], [-1.14, 1.69, 33.95], [-0.45, 3.25, 32.75], [0.72, 1.84, 31.68], [0.96, 6.44, 43.01], [2.75, 6.62, 40.78], [1.63, 8.0, 39.62], [0.93, 6.41, 38.48], [2.73, 6.6, 36.23], [0.91, 6.4, 33.98], [1.61, 7.99, 32.87], [2.71, 6.65, 31.73], [-4.91, 8.81, 43.01], [-3.11, 8.99, 40.78], [-4.24, 10.36, 39.62], [-4.93, 8.78, 38.48], [-3.14, 8.96, 36.23], [-4.92, 8.78, 33.99], [-4.21, 10.37, 32.9], [-3.09, 9.0, 31.66], [-7.42, 7.04, 43.01], [-5.62, 7.21, 40.78], [-6.75, 8.59, 39.62], [-7.44, 7.0, 38.48], [-5.64, 7.19, 36.23], [-7.45, 7.01, 33.98], [-6.72, 8.59, 32.83], [-5.62, 7.21, 31.72], [-5.33, 11.77, 43.01], [-3.54, 11.94, 40.78], [-0.03, 0.31, 39.62], [-5.36, 11.74, 38.48], [-3.56, 11.92, 36.23], [-5.35, 11.76, 33.99], [-0.01, 0.3, 32.84], [-3.53, 11.96, 31.64], [-4.48, 5.85, 43.01], [-2.69, 6.03, 40.78], [-3.81, 7.4, 39.62], [-4.51, 5.82, 38.48], [-2.71, 6.01, 36.23], [-4.5, 5.83, 33.99], [-3.79, 7.41, 32.83], [-2.68, 5.98, 31.77], [-2.4, 10.58, 43.01], [-5.2, 4.26, 40.78], [-6.32, 5.63, 39.62], [-2.43, 10.55, 38.48], [-5.22, 4.23, 36.23], [-2.43, 10.57, 34.0], [-6.33, 5.65, 32.86], [-5.21, 4.26, 31.83]], "relaxed_positions_A": [[-3.33, 7.29, 7.46], [-0.83, 3.08, 8.05], [-5.51, 6.22, 8.02], [1.23, 3.89, 7.39], [-4.7, 10.49, 9.55], [2.24, 3.29, 9.49], [-9.19, 6.5, 9.61], [-6.86, 7.43, 9.72], [1.2, 4.12, 11.51], [-5.76, 6.5, 11.63], [-1.16, 3.24, 11.62], [-3.5, 7.24, 11.7], [-6.97, 7.25, 13.52], [0.0, 0.0, 13.6], [2.3, 3.25, 13.6], [-4.57, 10.64, 13.69], [-3.42, 7.39, 15.51], [-1.16, 3.25, 15.6], [-5.77, 6.51, 15.6], [1.09, 4.0, 15.68], [-4.68, 10.5, 17.5], [2.3, 3.25, 17.59], [0.0, 0.0, 17.59], [-6.87, 7.39, 17.67], [1.19, 4.14, 19.49], [-5.77, 6.51, 19.58], [-1.16, 3.25, 19.58], [-3.52, 7.25, 19.66], [-6.97, 7.25, 21.48], [0.0, 0.0, 21.57], [2.3, 3.25, 21.57], [-4.57, 10.64, 21.65], [-3.42, 7.39, 23.47], [-1.16, 3.25, 23.56], [-5.77, 6.51, 23.56], [1.09, 4.0, 23.65], [-4.73, 10.57, 25.42], [-6.9, 9.67, 25.46], [0.01, 0.07, 25.53], [-6.84, 7.33, 25.67], [1.24, 4.09, 27.3], [-5.9, 6.39, 27.68], [-1.18, 3.44, 27.63], [-3.69, 7.27, 27.49], [-6.99, 6.99, 29.76], [4.38, 6.85, 29.59], [1.9, 3.26, 29.53], [-4.3, 10.2, 29.89], [-1.02, 0.79, 7.46], [-3.14, 9.59, 8.05], [1.4, 6.22, 8.02], [-1.08, 10.4, 7.39], [-2.38, 3.98, 9.55], [-0.07, 9.8, 9.49], [-2.28, 6.5, 9.61], [0.04, 7.43, 9.72], [-5.71, 4.12, 11.51], [1.15, 6.5, 11.63], [-3.48, 9.75, 11.62], [3.4, 7.24, 11.7], [-0.06, 7.25, 13.52], [-2.31, 6.51, 13.6], [-4.61, 3.25, 13.6], [-2.26, 4.14, 13.69], [-1.1, 0.88, 15.51], [-3.47, 9.76, 15.6], [1.14, 6.51, 15.6], [-1.22, 10.5, 15.68], [-2.36, 4.0, 17.5], [-4.61, 3.25, 17.59], [-2.31, 6.51, 17.59], [0.04, 7.39, 17.67], [-5.71, 4.14, 19.49], [1.14, 6.51, 19.58], [-3.47, 9.76, 19.58], [3.39, 7.25, 19.66], [-0.06, 7.25, 21.48], [-2.31, 6.51, 21.57], [-4.61, 3.25, 21.57], [-2.26, 4.14, 21.65], [-1.1, 0.88, 23.47], [-3.47, 9.76, 23.56], [1.14, 6.51, 23.56], [-1.22, 10.5, 23.65], [-2.4, 3.99, 25.49], [-0.06, 9.73, 25.56], [-2.33, 6.5, 25.54], [0.04, 7.36, 25.71], [-5.77, 4.02, 27.49], [1.24, 6.44, 27.58], [-3.58, 9.77, 27.48], [3.4, 7.37, 27.57], [1.14, 6.62, 29.95], [-2.7, 7.05, 29.53], [-0.74, 9.14, 29.54], [-1.67, 4.66, 29.87], [-1.87, 7.56, 43.06], [-0.08, 7.74, 40.83], [-1.2, 9.11, 39.67], [-1.9, 7.53, 38.53], [-0.1, 7.71, 36.29], [-1.87, 7.57, 34.04], [-1.18, 9.17, 32.9], [-0.04, 7.75, 31.78], [-1.45, 4.6, 43.06], [0.34, 4.78, 40.83], [-0.78, 6.16, 39.67], [-1.47, 4.57, 38.53], [0.32, 4.76, 36.29], [-1.43, 4.57, 34.03], [-0.75, 6.17, 32.88], [0.34, 4.82, 31.65], [-3.96, 2.83, 43.06], [-2.16, 3.01, 40.83], [-3.29, 4.38, 39.67], [0.61, 9.3, 38.53], [-2.19, 2.98, 36.29], [0.64, 9.33, 34.04], [-3.24, 4.38, 32.89], [-2.13, 3.01, 31.71], [1.48, 3.42, 43.06], [-5.94, 10.1, 40.83], [2.15, 4.97, 39.67], [1.46, 3.39, 38.53], [-5.97, 10.08, 36.29], [1.46, 3.41, 34.0], [2.16, 5.01, 32.89], [-5.88, 10.18, 31.81], [-1.03, 1.65, 43.06], [0.77, 1.82, 40.83], [-0.36, 3.2, 39.67], [-1.05, 1.61, 38.53], [0.75, 1.8, 36.29], [-1.02, 1.65, 34.02], [-0.33, 3.21, 32.82], [0.79, 1.79, 31.73], [1.06, 6.38, 43.06], [2.85, 6.56, 40.83], [1.73, 7.93, 39.67], [1.03, 6.35, 38.53], [2.83, 6.53, 36.29], [1.04, 6.35, 34.05], [1.74, 7.95, 32.92], [2.83, 6.61, 31.78], [-4.81, 8.74, 43.06], [-3.01, 8.92, 40.83], [-4.14, 10.3, 39.67], [-4.83, 8.71, 38.53], [-3.03, 8.9, 36.29], [-4.79, 8.74, 34.02], [-4.09, 10.34, 32.91], [-2.98, 8.95, 31.72], [-7.31, 6.97, 43.06], [-5.52, 7.15, 40.83], [-6.64, 8.52, 39.67], [-7.34, 6.94, 38.53], [-5.54, 7.12, 36.29], [-7.3, 6.97, 34.02], [-6.6, 8.55, 32.85], [-5.46, 7.18, 31.72], [-5.23, 11.7, 43.06], [-3.44, 11.88, 40.83], [0.07, 0.24, 39.67], [-5.26, 11.67, 38.53], [-3.46, 11.85, 36.29], [-5.22, 11.71, 34.04], [0.11, 0.27, 32.91], [-3.44, 11.94, 31.67], [-4.38, 5.79, 43.06], [-2.59, 5.96, 40.83], [-3.71, 7.34, 39.67], [-4.41, 5.76, 38.53], [-2.61, 5.94, 36.29], [-4.38, 5.79, 34.03], [-3.66, 7.38, 32.91], [-2.55, 5.96, 31.81], [-2.3, 10.52, 43.06], [-5.1, 4.19, 40.83], [-6.22, 5.56, 39.67], [-2.32, 10.49, 38.53], [-5.12, 4.16, 36.29], [-2.31, 10.54, 34.02], [-6.2, 5.62, 32.84], [-5.05, 4.23, 31.81]], "largest_force_eV_per_A": 0.055}, "notes_on_the_results": {"warnings": ["The joined cell has rearranged, moving an atom of P in ZnSnP₂ by 1.5 Å, and another search could end elsewhere.", "The crystals have begun to react or mix, and the values include that. These atoms have lost at least half of their shortest bonds to their own crystal, and are bonded to the other: 1 P of ZnSnP₂ (from Zn to Ti)."]}, "run_times": ["structure search with the learned potential PET-MAD and D3 (184 atoms): 468 s on 16 vCPUs (AMD EPYC).", "r²SCAN+rVV10 potentials and edges of a bulk crystal in our DFT code (8 atoms): 7 s on 16 vCPUs (AMD EPYC).", "HSE06 band edges of a bulk crystal in our DFT code (8 atoms): 9 s on 16 vCPUs (AMD EPYC).", "r²SCAN+rVV10 relaxation of a slab in our DFT code, 3 runs (88 to 184 atoms): 49 to 678 s each on 16 vCPUs (AMD EPYC).", "r²SCAN+rVV10 single point of a slab in our DFT code (184 atoms): 447 s on 60 vCPUs (Intel Xeon).", "r²SCAN+rVV10 single point of a slab in our DFT code, 2 runs (88 to 96 atoms): 93 to 147 s each on 16 vCPUs (AMD EPYC, Intel Xeon)."]}